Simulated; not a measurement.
{"formula": "MgMn5P3", "space_group": "Cmcm", "property": "magnetic ground state among collinear orders", "method": {"name": "r²SCAN", "program": "dft", "known_error": "On metals of V to Ni other than oxides and halides in our tests, it told rightly whether a magnet has a net moment or is an antiferromagnet in 82 of 96, made strong magnets' net moments 14% too large on average, and gave moments to 13 of 22 that have no magnetic order. Its competing phases and elements may have used any of our builds. Put on one zero, their energies agreed within 0.13 meV per atom in nine of ten, but about one magnetic run in fifty ended in another state."}, "notes": ["The moments are spins alone, and a site's is that within a sphere whose radius is about 0.4 of its atom's shortest bond.", "A label such as Mn1 counts that element's sites, in the structure's order.", "Plain r²SCAN's moments in the antiferromagnetic metals that we tested were about right where the measured ones are large, but 1 to 2 μB too high where those are about 2 μB or less. Plain r²SCAN also gives moments, small or large, to many metals that have no magnetic order.", "r²SCAN's large moments on Mn made several metals' volumes over 5% too large in our tests."], "caution": "Some of these results are doubtful; see the notes after them.", "values": {"magnetic_order": "antiferromagnetic", "kind_of_order_is_decided_in_this_method": true, "net_moment_μB_per_formula_unit": 0.0, "site_moments_μB": {"Mg": [0.05, -0.05], "Mn1": [3.4, -3.4], "Mn2": [3.23, -3.23], "Mn3": [2.98, -2.98], "P2": [0.04, -0.04]}, "list_of_orders": [{"order": "the ground state's order (spins opposed in none of the Mn3–Mn3 pairs at 2.52 Å, all of the Mn1–Mn3 pairs at 2.56 Å, none of the Mn1–Mn2 pairs at 2.62 Å and all of the Mn2–Mn2 pairs at 2.71 Å)", "energy_meV_per_magnetic_atom": -236}, {"order": "spins opposed in none of the Mn3–Mn3 pairs at 2.52 Å, all of the Mn1–Mn3 pairs at 2.56 Å, none of the Mn1–Mn2 pairs at 2.62 Å and none of the Mn2–Mn2 pairs at 2.71 Å", "energy_meV_per_magnetic_atom": -188}, {"order": "spins opposed in none of the Mn3–Mn3 pairs at 2.52 Å, half of the Mn1–Mn3 pairs at 2.56 Å, half of the Mn1–Mn2 pairs at 2.62 Å and all of the Mn2–Mn2 pairs at 2.71 Å", "energy_meV_per_magnetic_atom": -178}, {"order": "spins opposed in all of the Mn3–Mn3 pairs at 2.52 Å, all of the Mn1–Mn3 pairs at 2.56 Å, none of the Mn1–Mn2 pairs at 2.62 Å and none of the Mn2–Mn2 pairs at 2.71 Å", "energy_meV_per_magnetic_atom": -157}, {"order": "parallel spins", "energy_meV_per_magnetic_atom": 0}]}, "structure": {"cell": {"a": 3.8, "b": 12.853, "c": 11.295}, "sites": [["Mg", "4c", 0, 0.0999, 0.25], ["Mn", "4a", 0, 0, 0], ["Mn", "8f", 0, 0.1968, 0.56], ["Mn", "8f", 0, 0.4461, 0.1385], ["P", "4c", 0, 0.8838, 0.25], ["P", "8f", 0, 0.3773, 0.5593]], "relaxed_in": "r²SCAN", "starting_structure": "a guess, made by putting other elements into a known structure and scaling its cell"}, "ground_state": {"method": "r²SCAN", "program": "dft", "energy_above_hull_meV_per_atom": 163}, "notes_on_the_results": {"notes": ["By their coarse meshes of k-points, the list's energies can be several meV off.", "The crystal's relaxation moved far from the starting structure.", "Spins are parallel out to 2.52 Å, and opposed in all of the Mn1–Mn3 pairs at 2.56 Å and in none of the Mn1–Mn2 pairs at 2.62 Å. The spins form alternating (100) layers, 1.9 Å apart.", "This is the lowest state found from 107 collinear starts. The list's distances and energies, per Mn, are from rougher runs with fewer k-points, on one structure close to the final one. With the two compared states relaxed and with the full k-points, this state lies 138 meV per Mn below parallel spins. The list leaves out further states, from −169 up."]}}